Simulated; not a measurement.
{"series": "The size of Rh on a site of Ga in crystals with a gap, at the charge +1", "what_changes": "the host", "about": "These values are gathered from the members' own records, and the series may have further members that aren't given here. A pair of members is compared in the methods that have both. The methods disagree on it if two put it in opposite orders, each by more than any stated margin, and it's otherwise too close to tell if one is within that margin. Signs are counted likewise. A percentage is null where the mean size is within the margin. Agreement between methods doesn't show that they're right.", "quantities": [{"quantity": "the relaxation volume with the Fermi level tied to the conduction band's edge, in Å³", "methods_and_checks": ["Plane-wave PAW DFT, from supercells' stresses, with each method on its own lattice. Against measurements, and as a share of their mean size, HSE06 missed the volumes of 12 dopants in Si, Ge, GaAs and diamond by 20% on average, the pressure shifts of 16 levels in Si, Ge, GaAs and InP by 19%, and the traceless dipoles of 6 defects in Si and diamond by 26%, with every clear sign right. Most of those levels' shifts are largely the band's own. No other host was checked, and so no oxide or nitride."], "members": [{"member": "In0.5Ga0.5As ordered in (001) planes", "HSE06": 13.0, "DD-r²SCAN": 13.0, "r²SCAN": 12.6}, {"member": "crystalline InGaZnO4 with Ga and Zn ordered", "HSE06": 8.9, "DD-r²SCAN": 9.0, "r²SCAN": 8.9}, {"member": "wurtzite GaN", "HSE06": 9.2, "DD-r²SCAN": 9.3, "r²SCAN": 9.3}, {"member": "zinc-blende GaAs", "HSE06": 15.8, "DD-r²SCAN": 15.9, "r²SCAN": 15.6}, {"member": "zinc-blende GaP", "HSE06": -6.8, "DD-r²SCAN": -6.1, "r²SCAN": -6.2}, {"member": "β-Ga2O3", "HSE06": 8.5, "DD-r²SCAN": 8.6, "r²SCAN": 8.8}], "agreement": {"margin": 0.7, "all methods": {"on_each_member's_sign": {"agree": 6, "disagree": 0}, "on_each_pair's_order": {"agree": 12, "disagree": 0, "too_close_to_tell": 3}}, "DD-r²SCAN against HSE06": {"on_each_member's_sign": {"agree": 6, "disagree": 0}, "on_each_pair's_order": {"agree": 12, "disagree": 0, "too_close_to_tell": 3}, "mean_difference": 0.183, "mean_absolute_difference_as_percent_of_the_mean_size": 1.8, "mean_absolute_difference_in_changes_between_members_as_percent_of_their_mean_size": 2.8}, "r²SCAN against HSE06": {"on_each_member's_sign": {"agree": 6, "disagree": 0}, "on_each_pair's_order": {"agree": 12, "disagree": 0, "too_close_to_tell": 3}, "mean_difference": 0.0667, "mean_absolute_difference_as_percent_of_the_mean_size": 2.6, "mean_absolute_difference_in_changes_between_members_as_percent_of_their_mean_size": 5.2}}}]}